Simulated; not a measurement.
{"series": "Ordered monolayers: R = 1H,1H,2H,2H-perfluorodecyl; bare Nb(110); 3.72 molecules per nm²", "what_changes": "the head", "about": "These values are gathered from the members' own records, and the series may have further members that aren't given here. A pair of members is compared in the methods that have both. The methods disagree on it if two put it in opposite orders, each by more than any stated margin, and it's otherwise too close to tell if one is within that margin. Signs are counted likewise. A percentage is null where the mean size is within the margin. Agreement between methods doesn't show that they're right.", "quantities": [{"quantity": "the energy of the equation, per molecule, in eV", "methods_and_checks": ["Plane-wave PAW DFT in VASP 6.6.1, at 0 K with no vibrations. rev-vdW-DF2 relaxed the structures, and r²SCAN+rVV10, optB88-vdW and BEEF-vdW are single points on those. These calculations missed our marks against measured monolayers, as their changes of work function are off by 69 to 87%, mostly too negative, and their energies are unchecked. A second, harder search of 55 random layers found a packing over 0.1 eV lower for 3 of them, by up to 0.3 eV (16%). It moved their changes of work function, which depend strongly on the packing, by about 0.14 eV (12%) on average, and by up to 1.6 eV."], "members": [{"member": "R–COOH → RCOO* + ½ H₂", "note": "A carboxylate has bent over, and binds through its carbon too, with two single C–O bonds. Its dipole is unlike the upright form's.", "rev-vdW-DF2": -3.84, "r²SCAN+rVV10": -4.3, "optB88-vdW": -4.33, "BEEF-vdW": -3.57}, {"member": "R–NH₂ → RNH₂*", "rev-vdW-DF2": -1.66, "r²SCAN+rVV10": -1.9, "optB88-vdW": -2.14, "BEEF-vdW": -1.61}, {"member": "R–PO(OH)₂ → RPO₃H* + ½ H₂", "note": "Another packing fell 0.70 eV a molecule lower in rev-vdW-DF2, as an acidic H went to a metal atom, or came free, so this layer may not last.", "rev-vdW-DF2": -3.69, "r²SCAN+rVV10": -4.16, "optB88-vdW": -4.29, "BEEF-vdW": -3.46}, {"member": "R–SH → RS* + ½ H₂", "rev-vdW-DF2": -3.32, "r²SCAN+rVV10": -3.82, "optB88-vdW": -3.78, "BEEF-vdW": -3.2}], "agreement": {"margin": 0.1, "all methods": {"on_each_member's_sign": {"agree": 4, "disagree": 0}, "on_each_pair's_order": {"agree": 5, "disagree": 0, "too_close_to_tell": 1}}, "r²SCAN+rVV10 against rev-vdW-DF2": {"on_each_member's_sign": {"agree": 4, "disagree": 0}, "on_each_pair's_order": {"agree": 6, "disagree": 0}, "mean_difference": -0.418, "mean_absolute_difference_as_percent_of_the_mean_size": 13.3, "mean_absolute_difference_in_changes_between_members_as_percent_of_their_mean_size": 11.4}, "optB88-vdW against rev-vdW-DF2": {"on_each_member's_sign": {"agree": 4, "disagree": 0}, "on_each_pair's_order": {"agree": 5, "disagree": 0, "too_close_to_tell": 1}, "mean_difference": -0.508, "mean_absolute_difference_as_percent_of_the_mean_size": 16.2, "mean_absolute_difference_in_changes_between_members_as_percent_of_their_mean_size": 6.2}, "BEEF-vdW against rev-vdW-DF2": {"on_each_member's_sign": {"agree": 4, "disagree": 0}, "on_each_pair's_order": {"agree": 6, "disagree": 0}, "mean_difference": 0.167, "mean_absolute_difference_as_percent_of_the_mean_size": 5.4, "mean_absolute_difference_in_changes_between_members_as_percent_of_their_mean_size": 11.1}}}, {"quantity": "the change of work function, in eV", "methods_and_checks": ["Plane-wave PAW DFT in VASP 6.6.1, at 0 K with no vibrations. rev-vdW-DF2 relaxed the structures, and r²SCAN+rVV10, optB88-vdW and BEEF-vdW are single points on those. These calculations missed our marks against measured monolayers, as their changes of work function are off by 69 to 87%, mostly too negative, and their energies are unchecked. A second, harder search of 55 random layers found a packing over 0.1 eV lower for 3 of them, by up to 0.3 eV (16%). It moved their changes of work function, which depend strongly on the packing, by about 0.14 eV (12%) on average, and by up to 1.6 eV."], "members": [{"member": "R–COOH → RCOO* + ½ H₂", "note": "A carboxylate has bent over, and binds through its carbon too, with two single C–O bonds. Its dipole is unlike the upright form's.", "rev-vdW-DF2": 1.04, "r²SCAN+rVV10": 0.93, "optB88-vdW": 1.11, "BEEF-vdW": 1.21}, {"member": "R–NH₂ → RNH₂*", "rev-vdW-DF2": -1.37, "r²SCAN+rVV10": -1.53, "optB88-vdW": -1.37, "BEEF-vdW": -1.29}, {"member": "R–PO(OH)₂ → RPO₃H* + ½ H₂", "note": "Another packing fell 0.70 eV a molecule lower in rev-vdW-DF2, as an acidic H went to a metal atom, or came free, so this layer may not last.", "rev-vdW-DF2": -0.4, "r²SCAN+rVV10": -0.56, "optB88-vdW": -0.37, "BEEF-vdW": -0.28}, {"member": "R–SH → RS* + ½ H₂", "rev-vdW-DF2": 0.14, "r²SCAN+rVV10": 0.02, "optB88-vdW": 0.19, "BEEF-vdW": 0.28}], "agreement": {"margin": 0.3, "all methods": {"on_each_member's_sign": {"agree": 2, "disagree": 0, "too_close_to_tell": 2}, "on_each_pair's_order": {"agree": 6, "disagree": 0}}, "r²SCAN+rVV10 against rev-vdW-DF2": {"on_each_member's_sign": {"agree": 3, "disagree": 0, "too_close_to_tell": 1}, "on_each_pair's_order": {"agree": 6, "disagree": 0}, "mean_difference": -0.137, "mean_absolute_difference_as_percent_of_the_mean_size": 18.6, "mean_absolute_difference_in_changes_between_members_as_percent_of_their_mean_size": 2.4}, "optB88-vdW against rev-vdW-DF2": {"on_each_member's_sign": {"agree": 3, "disagree": 0, "too_close_to_tell": 1}, "on_each_pair's_order": {"agree": 6, "disagree": 0}, "mean_difference": 0.0375, "mean_absolute_difference_as_percent_of_the_mean_size": 5.1, "mean_absolute_difference_in_changes_between_members_as_percent_of_their_mean_size": 3.0}, "BEEF-vdW against rev-vdW-DF2": {"on_each_member's_sign": {"agree": 2, "disagree": 0, "too_close_to_tell": 2}, "on_each_pair's_order": {"agree": 6, "disagree": 0}, "mean_difference": 0.128, "mean_absolute_difference_as_percent_of_the_mean_size": 17.3, "mean_absolute_difference_in_changes_between_members_as_percent_of_their_mean_size": 3.7}}}]}